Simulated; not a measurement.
{"material": "P-6m2 MoP(0001) on C2/c Y₂MoO₆(110)", "family": "metals on semiconductors and insulators", "design": {"substrate": "Y2MoO6", "film": "MoP", "fit": 1}, "method": "One abrupt interface between two stoichiometric slabs in vacuum, at 0 K, with the film strained to the substrate. Indices are on the axes of each space group's standard setting. Each crystal was relaxed beforehand in r²SCAN+rVV10 in VASP. The learned potential PET-MAD ranked its faces and endings, and with D3 chose the arrangement, and but for magnetic metals and some other magnets set the film's thinning and inner displacements and each slab's far face, which DFT holds as they are. r²SCAN+rVV10 in our DFT code (PAW, 480 eV, dipole correction) relaxed up to 6 Å on each side of the interface, and the same atoms of each slab alone, for up to three pairs of endings. The values are those of the pair with the highest work of separation less the cost of its two cuts, which is the potential's less what the bare slabs gain in DFT. Band edges are those of the unstrained bulk crystals in HSE06, plus any spin–orbit shift from r²SCAN in VASP, lined up by the atoms' potentials in each slab's middle, and followed to the interface along any field there.", "check_against_measurements": {"summary": "The barriers were compared with published measurements on 249 pairs, whatever face was measured and with a pair's two barriers related by its measured gap, and were 0.45 eV off for electrons and 0.53 for holes (root mean square), with the largest misses on wide gaps. Their differences between two substrates under one metal beat predicting none, though for electrons only narrowly without the gaps of over 5 eV, but those between two metals on one substrate didn't: they were 0.44 eV off against 0.38, though 70% of those measured at 0.2 eV or more had the right sign. The works were compared with those of 62 pairs, mostly from liquid drops on ceramics or glass and then raised by 28% (the median by which the solid metals' calculated surface energies exceed their liquids' measured surface tensions), and were 0.76 J/m² too high on average, most of all on nitrides, SiC and diamond, and their differences were worse than predicting none (1.04 against 0.54 J/m²). The dipole is unchecked. Where two metals' barriers were calculated to differ by 0.65 eV or more, the measured difference was typically a third of that, so a ranking of metals is the calculation's, and may not hold in real contacts. The 25 electron barriers that were calculated at 0.6 eV or less, with 1.5 eV or more for holes, were 0.5 eV too low on average. About a fifth of the library was added after this comparison: most of its magnets, ordered alloys and semimetals, every crystal of over 24 atoms, and those with Pr, Nd or a noble gas. Eleven electron barriers with those metals, seven of them Cr's, were then 0.77 eV off, or 0.43 without Cr on BN, which was 2.2 eV too low. Three more were stopped unfinished.", "properties": {"electron barrier": {"bar": "missed, with an error in a change of substrate of 0.63 eV, against a bar of 0.40 and 1.31 for predicting no change", "least_change_taken_as_resolved": "0.65 eV"}, "hole barrier": {"bar": "missed, with an error in a change of substrate of 0.80 eV, against a bar of 0.40 and 1.71 for predicting no change", "least_change_taken_as_resolved": "0.8 eV"}}, "failed": {"a barrier's change between two metals on one substrate": "an error of 0.44 eV, against a bar of 0.40 and 0.38 for predicting no change", "work of separation": "an error in a change of 1.04 J/m², against a bar of 0.45 and 0.54 for predicting no change"}}, "known_limit": "Against measurements of liquid metals on crystals with a gap, this method's works of separation did worse than predicting no change. They are those of ideal, clean faces, and can be many times the measured ones, above all on diamond, SiC and nitrides.", "warnings": ["Only those faces of Y₂MoO₆ that have small cells were tried, so it may have one of lower energy.", "Nothing tests how far the two crystals would react in time, or whether this interface could be grown. Other faces, endings or oxygen contents can give very different values."], "caution": "Some of these results are doubtful; see the notes after them.", "substrate": {"formula": "Y2MoO6", "space_group": "C2/c", "lattice_lengths_A": [16.307, 10.98, 5.335], "face": "(110)", "cells_in_the_ending": 1, "outer_planes_before_relaxing": "O, MoO at 1.2 Å, O at 1.5 Å, YO at 2.1 Å (the cut goes through a plane of YO₂, and leaves it partly filled, with O)", "on_the_relaxed_bare_face": "each element's outermost atom lies at a depth of 0.0 Å for O, 1.4 Å for Mo and 2.4 Å for Y", "hse06_gap_eV": 3.33, "r2scan_rvv10_gap_without_spin_orbit_coupling_eV": 2.3, "spin_orbit_coupling_included": true, "bare_ionisation_energy_eV": 7.86, "bare_electron_affinity_eV": 4.53}, "film": {"formula": "MoP", "space_group": "P-6m2", "lattice_lengths_A": [3.229, 3.229, 3.18], "face": "(0001)", "cells_in_the_ending": 1, "outer_planes_before_relaxing": "Mo, P at 1.6 Å", "on_the_relaxed_bare_face": "each element's outermost atom lies at a depth of 0.0 Å for Mo and 1.4 Å for P", "note": "The lattice lengths are the unstrained crystal's, and the bare levels the strained film's.", "bare_work_function_eV": 4.26}, "fit": "12 cells of MoP(0001) on 2 of Y₂MoO₆(110), with [10-10] along [001], in 101.3 Å² and 312 atoms; the film is strained by −1.9% and −4.7% in the plane and +2.1% along its normal", "values": {"electron_barrier_eV": 0.49, "hole_barrier_eV": 2.84, "work_of_separation_J_per_m2": 1.96, "shortest_distance_across_A": 2.03, "interface_dipole_eV": -0.76}, "standard_errors": {"work_of_separation_J_per_m2": 0.01, "electron_barrier_eV": 0.07, "hole_barrier_eV": 0.07, "interface_dipole_eV": 0.37, "shortest_distance_across_A": 0.03}, "definitions": {"electron_barrier_eV": "The substrate's conduction edge less the Fermi level.", "hole_barrier_eV": "The Fermi level less the substrate's valence edge.", "work_of_separation_J_per_m2": "The energy to part the interface into two relaxed slabs, with the film still strained.", "shortest_distance_across_A": "The shortest distance between an atom of the substrate and one of the film.", "interface_dipole_eV": "How far joining raises the film's levels against the substrate's, from where a common vacuum level puts them.", "standard_errors": "Rough allowances for tied endings, a field in a slab, charge in r²SCAN's bands or a semimetal's gap on the k-mesh. They aren't statistical, and leave out the method's own error."}, "search": ["the learned potential PET-MAD, with D3's dispersion, relaxed 64 placings of 4 pairs of endings, and has a work of separation of 2.04 J/m² for this one", "Y₂MoO₆ ends, before relaxing and in one cell of its face, in O, MoO at 1.2 Å, O at 1.5 Å, YO at 2.1 Å (the cut goes through a plane of YO₂, and leaves it partly filled, with O)", "MoP ends, before relaxing and in one cell of its face, in Mo, P at 1.6 Å"], "other_endings": ["in the same DFT with Y₂MoO₆ ending in O, O₂ at 1.3 Å, Mo at 1.5 Å, YO₂ at 2.7 Å (the cut goes through a plane of YO₂, and leaves it partly filled, with O), which ranks 0.03 J/m² behind: electron barrier 0.34 eV, hole barrier 2.99 eV, dipole −1.50 eV and work of separation 1.94 J/m², with a bare ionisation energy of 8.75 eV for Y₂MoO₆ and Mo–O nearest across (its joined cell's furthest atom, of O, moved 3.08 Å; less sure, for charge in r²SCAN's own bands, a rearranged joined cell and the start of a reaction or of mixing)", "in the same DFT with MoP ending in P, Mo at 1.6 Å, which ranks 1.06 J/m² behind: electron barrier 0.99 eV, hole barrier 2.34 eV, dipole +0.72 eV and work of separation 0.87 J/m², with a bare work function of 6.25 eV for MoP and P–O nearest across (its joined cell's furthest atom, of O, moved 1.12 Å)", "another pair of endings ties with the first, in this ranking or in the potential's alone, so its values could have come first"], "bonding": "shortest distance across 2.03 Å (Mo–O, the film's atom first); contacts within 1.17 times their covalent radii and 0.7 Å of both atoms' shortest: Mo–O 16.8 per nm² at 2.03–2.36 Å, Mo–Mo 3.9 per nm² at 2.53–2.79 Å, Mo–Y 1.0 per nm² at 3.22 Å", "structure": {"cell_A": [[5.335, 0.0, 0.0], [0.23, 18.985, 0.0], [0.0, 0.0, 53.76]], "symbols": "O Mo O O O Y O O Y O Mo O O O Y O O Y Y O O Y O O O Mo O Y O O Y O O O O Mo Mo O O O O Y O O Y O Mo O O O Y O O Y Y O O Y O O O Mo O Y O O Y O O O O Mo Mo O O O O Y O O Y O Mo O O O Y O O Y Y O O Y O O O Mo O Y O O Y O O O Mo O O Mo O O O Y O O Y O Mo O O O Y O O Y Y O O Y O O O Mo O Y O O Y O O O O Mo Mo O O O O Y O O Y O Mo O O O Y O O Y Y O O Y O O O Mo O Y O O Y O O O O Mo Mo O O O O Y O O Y O Mo O O O Y O O Y Y O O Y O O O Mo O Y O O Y O O O Mo O P Mo P Mo P Mo P Mo P Mo P Mo P Mo P Mo P Mo P Mo P Mo P Mo P Mo P Mo P Mo P Mo P Mo P Mo P Mo P Mo P Mo P Mo P Mo P Mo P Mo P Mo P Mo P Mo P Mo P Mo P Mo P Mo P Mo P Mo P Mo P Mo P Mo P Mo P Mo P Mo P Mo P Mo P Mo P Mo P Mo P Mo P Mo P Mo", "substrate_atoms": 216, "positions_from_the_learned_potential_A": [[4.6, 0.04, 6.55], [3.66, 0.22, 7.93], [5.09, 8.56, 7.82], [3.15, 1.96, 8.06], [0.48, 2.31, 8.67], [3.98, 3.81, 9.0], [2.12, 9.16, 9.35], [3.08, 5.72, 9.26], [3.91, 7.72, 9.58], [2.09, 0.47, 10.21], [1.22, 2.05, 10.22], [2.58, 3.23, 10.6], [0.05, 3.98, 10.61], [0.14, 7.28, 11.04], [1.61, 5.59, 11.15], [2.79, 7.54, 11.53], [5.34, 1.56, 11.47], [1.33, 9.14, 11.63], [4.4, 3.43, 12.62], [2.88, 1.56, 12.72], [2.95, 5.01, 12.79], [4.23, 6.96, 13.1], [0.29, 5.25, 13.1], [0.3, 8.71, 13.59], [3.05, 9.39, 13.68], [1.67, 1.02, 13.96], [0.85, 2.62, 14.04], [1.73, 4.89, 14.68], [2.83, 6.86, 14.89], [3.52, 3.26, 14.95], [1.56, 8.6, 15.39], [5.41, 6.72, 15.58], [2.31, 0.78, 15.61], [4.98, 1.17, 16.17], [0.23, 4.16, 16.39], [4.33, 2.81, 16.49], [4.01, 6.61, 16.72], [2.78, 5.26, 16.82], [3.37, 8.25, 17.04], [0.7, 8.65, 17.6], [2.94, 2.7, 17.63], [1.45, 0.82, 17.82], [4.83, 6.16, 18.26], [0.18, 2.56, 18.31], [1.28, 4.54, 18.53], [2.16, 6.81, 19.17], [1.34, 8.41, 19.25], [5.3, 0.03, 19.53], [2.72, 0.72, 19.62], [2.73, 4.18, 20.1], [4.12, 2.46, 20.12], [0.07, 4.42, 20.43], [0.12, 7.86, 20.49], [3.95, 6.01, 20.61], [1.61, 0.27, 21.55], [2.89, 7.91, 21.68], [0.16, 1.87, 21.74], [1.45, 3.83, 22.05], [2.83, 2.1, 22.07], [2.85, 5.56, 22.54], [0.27, 6.25, 22.64], [1.67, 7.37, 22.91], [0.85, 8.97, 23.0], [4.28, 1.75, 23.63], [0.05, 3.72, 23.85], [0.74, 0.12, 23.91], [4.12, 5.46, 24.35], [2.63, 3.58, 24.53], [2.31, 7.13, 24.57], [4.98, 7.52, 25.13], [2.78, 1.02, 25.34], [4.33, 9.16, 25.45], [1.23, 3.47, 25.68], [5.34, 2.12, 25.78], [0.59, 5.11, 26.0], [3.26, 5.51, 26.56], [2.94, 9.05, 26.59], [1.45, 7.18, 26.77], [2.04, 3.02, 27.22], [0.18, 8.91, 27.27], [3.83, 1.39, 27.49], [4.71, 3.66, 28.13], [3.9, 5.27, 28.21], [5.3, 6.38, 28.48], [2.72, 7.07, 28.58], [5.33, 0.99, 29.06], [4.06, 8.85, 28.99], [2.71, 1.29, 29.39], [2.65, 4.69, 29.42], [1.23, 2.82, 29.54], [1.58, 6.61, 30.38], [0.19, 4.47, 30.86], [0.17, 8.24, 30.56], [4.2, 0.71, 30.92], [2.81, 8.48, 30.96], [0.7, 1.8, 31.6], [3.39, 2.93, 31.85], [4.34, 4.46, 32.23], [3.29, 5.88, 31.8], [4.36, 8.09, 32.42], [1.96, 0.4, 34.38], [0.35, 6.24, 32.67], [1.68, 2.52, 33.27], [5.22, 3.8, 33.74], [2.75, 4.66, 33.85], [2.44, 8.02, 33.73], [1.76, 6.33, 33.9], [4.75, 8.19, 34.77], [2.05, 9.53, 6.55], [1.1, 9.72, 7.93], [2.54, 18.06, 7.82], [0.6, 11.45, 8.06], [3.26, 11.8, 8.67], [1.43, 13.3, 9.0], [4.9, 18.65, 9.35], [0.53, 15.21, 9.26], [1.35, 17.22, 9.58], [4.87, 9.97, 10.21], [4.0, 11.54, 10.22], [5.36, 12.72, 10.6], [2.83, 13.47, 10.61], [2.92, 16.77, 11.04], [4.39, 15.08, 11.15], [0.24, 17.04, 11.53], [2.79, 11.05, 11.47], [4.11, 18.63, 11.63], [1.85, 12.92, 12.62], [0.33, 11.05, 12.72], [0.4, 14.5, 12.79], [1.68, 16.46, 13.1], [3.08, 14.74, 13.1], [3.08, 18.2, 13.59], [0.5, 18.89, 13.68], [4.45, 10.51, 13.96], [3.63, 12.11, 14.04], [4.51, 14.38, 14.68], [0.28, 16.35, 14.89], [0.97, 12.76, 14.95], [4.35, 18.09, 15.39], [2.86, 16.22, 15.58], [5.09, 10.27, 15.61], [2.42, 10.67, 16.17], [3.01, 13.65, 16.39], [1.78, 12.31, 16.49], [1.46, 16.1, 16.72], [0.23, 14.76, 16.82], [0.82, 17.74, 17.04], [3.48, 18.14, 17.6], [0.38, 12.19, 17.63], [4.23, 10.32, 17.82], [2.27, 15.65, 18.26], [2.96, 12.06, 18.31], [4.06, 14.03, 18.53], [4.94, 16.3, 19.17], [4.13, 17.9, 19.25], [2.74, 9.52, 19.53], [0.16, 10.21, 19.62], [0.18, 13.68, 20.1], [1.56, 11.95, 20.12], [2.85, 13.91, 20.43], [2.9, 17.36, 20.49], [1.4, 15.5, 20.61], [4.4, 9.77, 21.55], [0.34, 17.4, 21.68], [2.95, 11.36, 21.74], [4.23, 13.32, 22.05], [0.28, 11.59, 22.07], [0.3, 15.06, 22.54], [3.05, 15.74, 22.64], [4.45, 16.86, 22.91], [3.63, 18.46, 23.0], [1.73, 11.24, 23.63], [2.83, 13.21, 23.85], [3.52, 9.62, 23.91], [1.56, 14.95, 24.35], [5.41, 13.08, 24.53], [5.09, 16.62, 24.57], [2.42, 17.02, 25.13], [0.23, 10.51, 25.34], [1.78, 18.66, 25.45], [4.01, 12.96, 25.68], [2.78, 11.61, 25.78], [3.37, 14.6, 26.0], [0.7, 15.0, 26.56], [0.38, 18.54, 26.59], [4.23, 16.67, 26.77], [4.83, 12.51, 27.22], [2.96, 18.41, 27.27], [1.28, 10.89, 27.49], [2.16, 13.16, 28.13], [1.34, 14.76, 28.21], [2.74, 15.88, 28.48], [5.5, 16.56, 28.58], [2.71, 10.61, 29.1], [1.63, 18.27, 29.09], [5.35, 10.77, 29.34], [5.42, 14.25, 29.43], [3.97, 12.39, 29.53], [4.39, 16.15, 30.49], [2.85, 14.24, 30.85], [2.99, 17.87, 30.84], [1.39, 10.15, 30.94], [0.34, 17.86, 31.1], [2.82, 11.77, 31.76], [0.34, 12.57, 31.43], [1.8, 13.47, 32.1], [0.84, 15.28, 32.32], [1.78, 17.37, 32.66], [5.43, 9.96, 32.8], [3.74, 16.15, 32.71], [4.43, 11.7, 33.21], [3.01, 13.78, 33.7], [0.55, 13.24, 33.81], [4.9, 17.93, 34.5], [4.7, 14.91, 33.65], [2.05, 16.39, 34.83], [3.65, 0.34, 47.21], [0.1, 0.35, 45.56], [3.65, 0.34, 43.96], [0.1, 0.34, 42.32], [3.65, 0.34, 40.71], [0.14, 0.36, 39.1], [3.74, 0.36, 37.5], [0.24, 0.22, 35.84], [3.84, 16.16, 47.21], [0.3, 16.17, 45.56], [3.84, 16.16, 43.96], [0.29, 16.17, 42.32], [3.84, 16.15, 40.69], [0.3, 16.17, 39.05], [3.81, 16.16, 37.36], [5.46, 16.21, 35.65], [1.19, 17.75, 47.21], [2.98, 17.75, 45.56], [1.19, 17.74, 43.96], [2.98, 17.75, 42.32], [1.2, 17.73, 40.7], [3.01, 17.75, 39.08], [1.25, 17.75, 37.45], [3.2, 17.98, 35.77], [3.8, 13.0, 47.21], [0.26, 13.01, 45.56], [3.8, 13.0, 43.96], [0.25, 13.0, 42.32], [3.79, 13.0, 40.68], [0.24, 13.02, 39.08], [3.8, 13.0, 37.39], [0.29, 13.08, 35.88], [1.16, 14.58, 47.21], [2.94, 14.59, 45.56], [1.15, 14.58, 43.96], [2.94, 14.58, 42.32], [1.15, 14.58, 40.68], [2.93, 14.6, 39.04], [1.15, 14.62, 37.38], [2.95, 14.51, 35.74], [3.77, 9.84, 47.21], [0.22, 9.84, 45.56], [3.76, 9.83, 43.96], [0.22, 9.84, 42.32], [3.76, 9.85, 40.69], [0.2, 9.85, 39.07], [3.73, 9.85, 37.37], [0.23, 9.75, 35.88], [1.12, 11.42, 47.21], [2.91, 11.42, 45.56], [1.11, 11.41, 43.96], [2.9, 11.42, 42.32], [1.11, 11.42, 40.69], [2.89, 11.43, 39.09], [1.05, 11.45, 37.44], [2.78, 11.46, 35.97], [3.73, 6.67, 47.21], [0.18, 6.68, 45.56], [3.72, 6.67, 43.96], [0.18, 6.67, 42.32], [3.72, 6.66, 40.7], [0.17, 6.67, 39.09], [3.69, 6.62, 37.44], [0.29, 6.78, 35.93], [1.08, 8.25, 47.21], [2.87, 8.26, 45.56], [1.08, 8.25, 43.96], [2.86, 8.26, 42.32], [1.07, 8.26, 40.69], [2.88, 8.26, 39.09], [1.12, 8.28, 37.48], [2.9, 8.18, 35.81], [3.69, 3.51, 47.21], [0.14, 3.51, 45.56], [3.68, 3.5, 43.96], [0.14, 3.51, 42.32], [3.68, 3.5, 40.71], [0.13, 3.5, 39.12], [3.68, 3.44, 37.42], [0.07, 3.58, 35.87], [1.04, 5.09, 47.21], [2.83, 5.1, 45.56], [1.04, 5.09, 43.96], [2.83, 5.09, 42.32], [1.03, 5.09, 40.7], [2.82, 5.06, 39.1], [1.0, 5.03, 37.46], [2.74, 5.03, 35.92], [1.0, 1.93, 47.21], [2.79, 1.93, 45.56], [1.0, 1.92, 43.96], [2.79, 1.93, 42.32], [1.0, 1.93, 40.72], [2.79, 1.93, 39.12], [0.96, 1.98, 37.41], [2.73, 1.73, 35.99]], "relaxed_positions_A": [[4.6, 0.04, 6.55], [3.66, 0.22, 7.93], [5.09, 8.56, 7.82], [3.15, 1.96, 8.06], [0.48, 2.31, 8.67], [3.98, 3.81, 9.0], [2.12, 9.16, 9.35], [3.08, 5.72, 9.26], [3.91, 7.72, 9.58], [2.09, 0.47, 10.21], [1.22, 2.05, 10.22], [2.58, 3.23, 10.6], [0.05, 3.98, 10.61], [0.14, 7.28, 11.04], [1.61, 5.59, 11.15], [2.79, 7.54, 11.53], [5.34, 1.56, 11.47], [1.33, 9.14, 11.63], [4.4, 3.43, 12.62], [2.88, 1.56, 12.72], [2.95, 5.01, 12.79], [4.23, 6.96, 13.1], [0.29, 5.25, 13.1], [0.3, 8.71, 13.59], [3.05, 9.39, 13.68], [1.67, 1.02, 13.96], [0.85, 2.62, 14.04], [1.73, 4.89, 14.68], [2.83, 6.86, 14.89], [3.52, 3.26, 14.95], [1.56, 8.6, 15.39], [5.41, 6.72, 15.58], [2.31, 0.78, 15.61], [4.98, 1.17, 16.17], [0.23, 4.16, 16.39], [4.33, 2.81, 16.49], [4.01, 6.61, 16.72], [2.78, 5.26, 16.82], [3.37, 8.25, 17.04], [0.7, 8.65, 17.6], [2.94, 2.7, 17.63], [1.45, 0.82, 17.82], [4.83, 6.16, 18.26], [0.18, 2.56, 18.31], [1.28, 4.54, 18.53], [2.16, 6.81, 19.17], [1.34, 8.41, 19.25], [5.3, 0.03, 19.53], [2.72, 0.72, 19.62], [2.73, 4.18, 20.1], [4.12, 2.46, 20.12], [0.07, 4.42, 20.43], [0.12, 7.86, 20.49], [3.95, 6.01, 20.61], [1.61, 0.27, 21.55], [2.89, 7.91, 21.68], [0.16, 1.87, 21.74], [1.45, 3.83, 22.05], [2.83, 2.1, 22.07], [2.85, 5.56, 22.54], [0.27, 6.25, 22.64], [1.67, 7.37, 22.91], [0.85, 8.97, 23.0], [4.28, 1.75, 23.63], [0.05, 3.72, 23.85], [0.74, 0.12, 23.91], [4.12, 5.46, 24.35], [2.63, 3.58, 24.53], [2.31, 7.13, 24.57], [4.98, 7.52, 25.13], [2.78, 1.02, 25.34], [4.33, 9.16, 25.45], [1.23, 3.47, 25.68], [5.34, 2.12, 25.78], [0.59, 5.11, 26.0], [3.26, 5.51, 26.56], [2.94, 9.05, 26.59], [1.45, 7.18, 26.77], [2.04, 3.02, 27.22], [0.18, 8.91, 27.27], [3.83, 1.39, 27.49], [4.71, 3.66, 28.13], [3.9, 5.27, 28.21], [5.3, 6.38, 28.48], [2.72, 7.07, 28.58], [5.33, 1.01, 29.05], [4.07, 8.85, 29.02], [2.72, 1.28, 29.37], [2.64, 4.69, 29.39], [1.22, 2.81, 29.59], [1.58, 6.58, 30.4], [0.22, 4.5, 30.85], [0.18, 8.22, 30.56], [4.2, 0.73, 30.93], [2.81, 8.49, 30.95], [0.75, 1.77, 31.59], [3.43, 2.93, 31.85], [4.38, 4.49, 32.26], [3.26, 5.9, 31.8], [4.34, 8.08, 32.43], [1.98, 0.38, 34.33], [0.31, 6.22, 32.72], [1.73, 2.5, 33.26], [5.31, 3.78, 33.76], [2.9, 4.73, 33.9], [2.45, 8.0, 33.77], [1.77, 6.3, 33.89], [4.77, 8.19, 34.74], [2.05, 9.53, 6.55], [1.1, 9.72, 7.93], [2.54, 18.06, 7.82], [0.6, 11.45, 8.06], [3.26, 11.8, 8.67], [1.43, 13.3, 9.0], [4.9, 18.65, 9.35], [0.53, 15.21, 9.26], [1.35, 17.22, 9.58], [4.87, 9.97, 10.21], [4.0, 11.54, 10.22], [5.36, 12.72, 10.6], [2.83, 13.47, 10.61], [2.92, 16.77, 11.04], [4.39, 15.08, 11.15], [0.24, 17.04, 11.53], [2.79, 11.05, 11.47], [4.11, 18.63, 11.63], [1.85, 12.92, 12.62], [0.33, 11.05, 12.72], [0.4, 14.5, 12.79], [1.68, 16.46, 13.1], [3.08, 14.74, 13.1], [3.08, 18.2, 13.59], [0.5, 18.89, 13.68], [4.45, 10.51, 13.96], [3.63, 12.11, 14.04], [4.51, 14.38, 14.68], [0.28, 16.35, 14.89], [0.97, 12.76, 14.95], [4.35, 18.09, 15.39], [2.86, 16.22, 15.58], [5.09, 10.27, 15.61], [2.42, 10.67, 16.17], [3.01, 13.65, 16.39], [1.78, 12.31, 16.49], [1.46, 16.1, 16.72], [0.23, 14.76, 16.82], [0.82, 17.74, 17.04], [3.48, 18.14, 17.6], [0.38, 12.19, 17.63], [4.23, 10.32, 17.82], [2.27, 15.65, 18.26], [2.96, 12.06, 18.31], [4.06, 14.03, 18.53], [4.94, 16.3, 19.17], [4.13, 17.9, 19.25], [2.74, 9.52, 19.53], [0.16, 10.21, 19.62], [0.18, 13.68, 20.1], [1.56, 11.95, 20.12], [2.85, 13.91, 20.43], [2.9, 17.36, 20.49], [1.4, 15.5, 20.61], [4.4, 9.77, 21.55], [0.34, 17.4, 21.68], [2.95, 11.36, 21.74], [4.23, 13.32, 22.05], [0.28, 11.59, 22.07], [0.3, 15.06, 22.54], [3.05, 15.74, 22.64], [4.45, 16.86, 22.91], [3.63, 18.46, 23.0], [1.73, 11.24, 23.63], [2.83, 13.21, 23.85], [3.52, 9.62, 23.91], [1.56, 14.95, 24.35], [5.41, 13.08, 24.53], [5.09, 16.62, 24.57], [2.42, 17.02, 25.13], [0.23, 10.51, 25.34], [1.78, 18.66, 25.45], [4.01, 12.96, 25.68], [2.78, 11.61, 25.78], [3.37, 14.6, 26.0], [0.7, 15.0, 26.56], [0.38, 18.54, 26.59], [4.23, 16.67, 26.77], [4.83, 12.51, 27.22], [2.96, 18.41, 27.27], [1.28, 10.89, 27.49], [2.16, 13.16, 28.13], [1.34, 14.76, 28.21], [2.74, 15.88, 28.48], [5.5, 16.56, 28.58], [2.71, 10.6, 29.07], [1.64, 18.28, 29.14], [5.35, 10.77, 29.33], [5.42, 14.25, 29.41], [3.95, 12.39, 29.6], [4.41, 16.15, 30.54], [2.91, 14.24, 30.86], [3.01, 17.88, 30.83], [1.38, 10.15, 30.94], [0.36, 17.88, 31.09], [2.84, 11.78, 31.68], [0.28, 12.6, 31.44], [1.76, 13.5, 32.07], [0.82, 15.32, 32.28], [1.78, 17.39, 32.7], [5.4, 9.97, 32.75], [3.75, 16.22, 32.74], [4.38, 11.71, 33.21], [3.02, 13.86, 33.73], [0.5, 13.23, 33.84], [4.94, 17.91, 34.52], [4.68, 14.92, 33.63], [2.02, 16.41, 34.83], [3.66, 0.33, 47.24], [0.12, 0.33, 45.59], [3.66, 0.32, 43.99], [0.12, 0.33, 42.35], [3.66, 0.32, 40.73], [0.15, 0.33, 39.11], [3.74, 0.31, 37.52], [0.28, 0.2, 35.86], [3.86, 16.15, 47.24], [0.31, 16.15, 45.59], [3.85, 16.14, 43.99], [0.31, 16.15, 42.35], [3.85, 16.13, 40.73], [0.3, 16.16, 39.09], [3.8, 16.12, 37.38], [5.44, 16.2, 35.68], [1.21, 17.73, 47.24], [3.0, 17.73, 45.59], [1.2, 17.73, 43.99], [2.99, 17.73, 42.35], [1.21, 17.72, 40.73], [3.01, 17.71, 39.1], [1.24, 17.73, 37.46], [3.2, 17.97, 35.76], [3.82, 12.98, 47.24], [0.27, 12.99, 45.59], [3.81, 12.98, 43.99], [0.27, 12.98, 42.35], [3.8, 12.98, 40.72], [0.25, 13.02, 39.1], [3.8, 12.98, 37.39], [0.31, 13.1, 35.9], [1.17, 14.56, 47.24], [2.96, 14.57, 45.59], [1.17, 14.56, 43.99], [2.95, 14.57, 42.35], [1.16, 14.57, 40.72], [2.94, 14.57, 39.08], [1.15, 14.62, 37.4], [2.94, 14.45, 35.76], [3.78, 9.82, 47.24], [0.23, 9.82, 45.59], [3.78, 9.81, 43.99], [0.23, 9.82, 42.35], [3.76, 9.83, 40.73], [0.21, 9.84, 39.1], [3.75, 9.82, 37.39], [0.25, 9.7, 35.9], [1.13, 11.4, 47.24], [2.92, 11.41, 45.59], [1.13, 11.4, 43.99], [2.92, 11.4, 42.35], [1.12, 11.41, 40.72], [2.9, 11.41, 39.1], [1.05, 11.43, 37.47], [2.78, 11.41, 35.98], [3.74, 6.65, 47.24], [0.19, 6.66, 45.59], [3.74, 6.65, 43.99], [0.19, 6.66, 42.35], [3.73, 6.64, 40.72], [0.19, 6.66, 39.11], [3.71, 6.6, 37.44], [0.29, 6.8, 35.95], [1.09, 8.24, 47.24], [2.88, 8.24, 45.59], [1.09, 8.23, 43.99], [2.88, 8.24, 42.35], [1.08, 8.24, 40.73], [2.9, 8.24, 39.11], [1.14, 8.27, 37.51], [2.9, 8.16, 35.83], [3.7, 3.49, 47.24], [0.16, 3.5, 45.59], [3.7, 3.49, 43.99], [0.15, 3.49, 42.35], [3.68, 3.47, 40.74], [0.14, 3.47, 39.12], [3.69, 3.41, 37.41], [0.09, 3.54, 35.87], [1.05, 5.07, 47.24], [2.84, 5.08, 45.59], [1.05, 5.07, 43.99], [2.84, 5.07, 42.35], [1.04, 5.06, 40.73], [2.83, 5.04, 39.11], [1.0, 5.02, 37.47], [2.76, 5.02, 35.93], [1.02, 1.91, 47.24], [2.8, 1.91, 45.59], [1.01, 1.9, 43.99], [2.8, 1.91, 42.35], [1.01, 1.91, 40.74], [2.8, 1.9, 39.13], [0.98, 1.96, 37.42], [2.74, 1.71, 35.99]], "largest_force_eV_per_A": 0.034}, "notes_on_the_results": {"warnings": ["Y₂MoO₆'s bare levels, and so the dipole, are those of its partly filled plane, and may be far from a real surface's. So may the line-up, where the crystals hardly bond.", "The joined cell has rearranged, moving an atom of O in Y₂MoO₆ by 2.5 Å, and another search could end elsewhere.", "The crystals have begun to react or mix, and the values include that. These atoms have lost at least half of their shortest bonds to their own crystal, and are bonded to the other: 3 O of Y₂MoO₆ (from Mo to Mo)."]}, "run_times": ["structure search with the learned potential PET-MAD and D3 (312 atoms): 989 s on 16 vCPUs (Intel Xeon).", "r²SCAN+rVV10 potentials and edges of a bulk crystal in our DFT code (36 atoms): 29 s on 16 vCPUs (Intel Xeon).", "HSE06 band edges of a bulk crystal in our DFT code (36 atoms): 14 s on 60 vCPUs (AMD EPYC).", "r²SCAN+rVV10 relaxation of a slab in our DFT code, 3 runs (312 atoms): 2,312 to 3,355 s each on 60 vCPUs (Intel Xeon).", "r²SCAN+rVV10 single point of a slab in our DFT code, 5 runs (216 to 312 atoms): 126 to 1,060 s each on 60 vCPUs (Intel Xeon).", "r²SCAN+rVV10 relaxation of a slab in our DFT code, 4 runs (96 to 216 atoms): 101 to 900 s each on 16 vCPUs (AMD EPYC, Intel Xeon).", "r²SCAN+rVV10 single point of a slab in our DFT code, 2 runs (96 atoms): 28 to 61 s each on 16 vCPUs (AMD EPYC, Intel Xeon)."]}